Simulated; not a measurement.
{"material": "Pbcm CaNb₂O₄(010) on P6₃/mmc MgMoN₂(0001)", "family": "junctions of semiconductors and insulators", "design": {"substrate": "MgMoN2", "film": "CaNb2O4", "fit": 1}, "method": "One abrupt interface between two stoichiometric slabs in vacuum, at 0 K, with the film strained to the substrate. Indices are on the axes of each space group's standard setting. Each crystal was relaxed beforehand in r²SCAN+rVV10 in VASP. The learned potential PET-MAD ranked its faces and endings, and with D3 chose the arrangement, and but for magnetic metals and some other magnets set the film's thinning and inner displacements and each slab's far face, which DFT holds as they are. r²SCAN+rVV10 in our DFT code (PAW, 480 eV, dipole correction) relaxed up to 6 Å on each side of the interface, and the same atoms of each slab alone, for up to three pairs of endings. The values are those of the pair with the highest work of separation less the cost of its two cuts, which is the potential's less what the bare slabs gain in DFT. Band edges are those of the unstrained bulk crystals in HSE06, plus any spin–orbit shift from r²SCAN in VASP, lined up by the atoms' potentials in each slab's middle, and followed to the interface along any field there.", "check_against_measurements": {"summary": "The valence offsets were compared with published measurements on 103 pairs, whatever face was measured, and the conduction offsets on 40, many of them derived from measured gaps. They were 0.91 and 0.93 eV off (root mean square). Half of the valence offsets were within 0.38 eV, but 19 missed by over 1 eV, and the worst by 3.9 eV. Sorted afterwards, those with a face that is said to be made neutral by a partly filled plane, or with a warning of a field, did no better than predicting no change, and those with a gap of over 6 eV were about 1.2 eV off. The work and the dipole are unchecked. About a fifth of the library was added after this comparison: most of its magnets, ordered alloys and semimetals, every crystal of over 24 atoms, and those with Pr, Nd or a noble gas.", "properties": {"valence offset": {"bar": "missed, with a mean error in a change of 0.92 eV, against a bar of 0.35 and 1.76 for predicting no change", "least_change_taken_as_resolved": "0.95 eV"}, "conduction offset": {"bar": "missed, with a mean error in a change of 0.70 eV, against a bar of 0.35 and 1.42 for predicting no change", "least_change_taken_as_resolved": "0.95 eV"}}}, "warnings": ["Only those faces of CaNb₂O₄ that have small cells were tried, so it may have one of lower energy.", "Nothing tests how far the two crystals would react in time, or whether this interface could be grown. Other faces, endings or oxygen contents can give very different values."], "caution": "Some of these results are doubtful; see the notes after them.", "substrate": {"formula": "MgMoN2", "space_group": "P6_3/mmc", "lattice_lengths_A": [2.906, 2.906, 10.504], "face": "(0001)", "cells_in_the_ending": 2, "outer_planes_before_relaxing": "Mg, N₂ at 1.3 Å, Mo₂ at 2.6 Å", "on_the_relaxed_bare_face": "each element's outermost atom lies at a depth of 0.0 Å for Mg, 1.1 Å for N and 2.4 Å for Mo", "hse06_gap_eV": 1.28, "r2scan_rvv10_gap_without_spin_orbit_coupling_eV": 0.87, "spin_orbit_coupling_included": true, "bare_ionisation_energy_eV": 3.1, "bare_electron_affinity_eV": 1.82}, "film": {"formula": "CaNb2O4", "space_group": "Pbcm", "lattice_lengths_A": [5.048, 11.88, 5.831], "face": "(010)", "cells_in_the_ending": 1, "outer_planes_before_relaxing": "Ca, O₄ at 1.6 Å, Nb₄ at 2.9 Å (the cut goes through a plane of Ca₂, and leaves it partly filled, with Ca)", "on_the_relaxed_bare_face": "each element's outermost atom lies at a depth of 0.0 Å for Ca, 1.4 Å for O and 2.7 Å for Nb", "note": "The lattice lengths are the unstrained crystal's, and the bare levels the strained film's.", "hse06_gap_eV": 2.09, "r2scan_rvv10_gap_without_spin_orbit_coupling_eV": 1.5, "spin_orbit_coupling_included": true, "bare_ionisation_energy_eV": 2.39, "bare_electron_affinity_eV": 0.3}, "fit": "1 cell of CaNb₂O₄(010) on 4 of MgMoN₂(0001), with [100] along [1-100], in 29.3 Å² and 136 atoms; the film is strained by −0.3% and −0.3% in the plane and +0.1% along its normal", "values": {"work_of_separation_J_per_m2": 3.32, "shortest_distance_across_A": 2.2}, "standard_errors": {}, "definitions": {"work_of_separation_J_per_m2": "The energy to part the interface into two relaxed slabs, with the film still strained.", "shortest_distance_across_A": "The shortest distance between an atom of the substrate and one of the film.", "standard_errors": "Rough allowances for tied endings, a field in a slab, charge in r²SCAN's bands or a semimetal's gap on the k-mesh. They aren't statistical, and leave out the method's own error."}, "search": ["the learned potential PET-MAD, with D3's dispersion, relaxed 32 placings of 2 pairs of endings, and has a work of separation of 3.79 J/m² for this one", "MgMoN₂(0001) is made neutral by a partly filled outer plane, and ends, before relaxing and in 2 cells of its face, in Mg, N₂ at 1.3 Å, Mo₂ at 2.6 Å", "CaNb₂O₄ ends, before relaxing and in one cell of its face, in Ca, O₄ at 1.6 Å, Nb₄ at 2.9 Å (the cut goes through a plane of Ca₂, and leaves it partly filled, with Ca)"], "bonding": "shortest distance across 2.20 Å (Ca–N, the film's atom first); contacts within 1.17 times their covalent radii and 0.7 Å of both atoms' shortest: Ca–N 10.3 per nm² at 2.20–2.23 Å, O–Mg 20.5 per nm² at 2.23–2.34 Å", "structure": {"cell_A": [[0.0, 5.034, 0.0], [-5.813, 0.0, 0.0], [0.0, 0.0, 64.0]], "symbols": "Mg N N Mo Mo N N Mg Mg N N Mo Mo N N Mg Mg N N Mo Mo N N Mg Mg N N Mo Mo N N Mg Mg N N Mo Mo N N Mg Mg N N Mo Mo N N Mg Mg N N Mo Mo N N Mg Mg N N Mo Mo N N Mg Mg N N Mo Mo N N Mg Mg N N Mo Mo N N Mg Ca O O O O Nb Nb Nb Nb O O O O Ca Ca O O O O Nb Nb Nb Nb O O O O Ca Ca O O O O Nb Nb Nb Nb O O O O Ca Ca O O O O Nb Nb Nb Nb O O O O Ca", "substrate_atoms": 80, "positions_from_the_learned_potential_A": [[-2.9, 0.04, 7.29], [-1.45, 4.21, 8.46], [-2.9, 1.66, 8.53], [-1.45, 0.85, 9.77], [-2.91, 3.34, 9.7], [-1.45, 4.18, 11.01], [-2.91, 1.69, 11.05], [-2.9, 5.03, 12.34], [-1.45, 2.52, 12.35], [-1.45, 0.84, 13.69], [-2.91, 3.36, 13.69], [-1.45, 4.19, 14.98], [-2.91, 1.68, 14.98], [-1.45, 0.84, 16.27], [-2.91, 3.36, 16.27], [-2.91, -0.0, 17.61], [-1.45, 2.52, 17.61], [-1.45, 4.19, 18.94], [-2.91, 1.68, 18.94], [-1.45, 0.84, 20.23], [-2.91, 3.36, 20.23], [-1.45, 4.19, 21.53], [-2.91, 1.68, 21.53], [-2.91, -0.0, 22.86], [-1.45, 2.52, 22.86], [-1.45, 0.84, 24.19], [-2.91, 3.36, 24.19], [-1.45, 4.19, 25.49], [-2.91, 1.68, 25.49], [-1.45, 0.84, 26.78], [-2.91, 3.36, 26.78], [-2.91, 0.0, 28.1], [-1.45, 2.52, 28.1], [-1.46, 4.21, 29.42], [-2.91, 1.66, 29.45], [-1.45, 0.83, 30.74], [-2.91, 3.35, 30.68], [-1.44, 4.14, 31.96], [-2.91, 1.76, 32.03], [-1.35, 2.53, 33.35], [-5.81, 0.04, 7.29], [-4.36, 4.21, 8.46], [-5.81, 1.66, 8.53], [-4.36, 0.85, 9.77], [-5.81, 3.34, 9.7], [-4.36, 4.18, 11.01], [-5.81, 1.69, 11.05], [-5.81, 5.03, 12.34], [-4.36, 2.52, 12.35], [-4.36, 0.84, 13.69], [0.0, 3.36, 13.69], [-4.36, 4.19, 14.98], [-5.81, 1.68, 14.98], [-4.36, 0.84, 16.27], [0.0, 3.36, 16.27], [0.0, 0.0, 17.61], [-4.36, 2.52, 17.61], [-4.36, 4.19, 18.94], [-5.81, 1.68, 18.94], [-4.36, 0.84, 20.23], [0.0, 3.36, 20.23], [-4.36, 4.19, 21.53], [-5.81, 1.68, 21.53], [0.0, 0.0, 22.86], [-4.36, 2.52, 22.86], [-4.36, 0.84, 24.19], [0.0, 3.36, 24.19], [-4.36, 4.19, 25.49], [-5.81, 1.68, 25.49], [-4.36, 0.84, 26.78], [0.0, 3.36, 26.78], [-0.0, 0.0, 28.1], [-4.36, 2.52, 28.1], [-4.36, 4.21, 29.42], [-0.0, 1.67, 29.44], [-4.38, 0.83, 30.75], [-0.01, 3.36, 30.7], [-4.38, 4.14, 31.96], [-0.0, 1.7, 32.0], [-4.46, 2.52, 33.36], [-5.81, 1.76, 56.71], [-1.46, 0.92, 55.35], [-4.35, 0.92, 55.35], [-5.81, 3.44, 55.36], [-2.9, 3.41, 55.28], [-5.81, 0.07, 54.06], [-4.35, 2.6, 54.02], [-1.46, 2.6, 54.02], [-2.91, 0.05, 54.06], [-5.81, 3.43, 52.75], [-2.91, 3.46, 52.73], [-1.45, 0.89, 52.71], [-4.37, 0.9, 52.71], [-2.91, 1.84, 51.12], [-0.0, 4.94, 51.04], [-1.48, 0.84, 49.44], [-4.34, 0.84, 49.44], [-0.0, 3.35, 49.42], [-2.92, 3.34, 49.38], [-0.01, 1.68, 48.15], [-4.37, 4.18, 48.1], [-1.46, 4.18, 48.11], [-2.92, 1.68, 48.07], [-0.02, 3.34, 46.84], [-2.91, 3.35, 46.8], [-1.43, 0.84, 46.77], [-4.39, 0.84, 46.77], [-2.91, 4.94, 45.18], [-0.0, 1.84, 45.09], [-1.47, 0.91, 43.49], [-4.33, 0.91, 43.5], [-0.0, 3.43, 43.47], [-2.89, 3.45, 43.43], [-5.8, 0.07, 42.2], [-4.36, 2.6, 42.16], [-1.45, 2.6, 42.16], [-2.9, 0.07, 42.12], [-5.8, 3.44, 40.89], [-2.91, 3.43, 40.85], [-1.43, 0.91, 40.82], [-4.38, 0.91, 40.83], [-2.91, 1.84, 39.23], [-0.0, 4.94, 39.14], [-1.47, 0.85, 37.56], [-4.35, 0.85, 37.56], [-0.0, 3.38, 37.49], [-2.91, 3.38, 37.49], [-0.0, 1.7, 36.24], [-4.37, 4.2, 36.19], [-1.45, 4.2, 36.19], [-2.91, 1.69, 36.22], [-0.0, 3.3, 34.83], [-2.91, 3.28, 34.84], [-1.45, 0.92, 34.92], [-4.37, 0.92, 34.91], [-2.91, 0.01, 33.4]], "relaxed_positions_A": [[-2.9, 0.04, 7.29], [-1.45, 4.21, 8.46], [-2.9, 1.66, 8.53], [-1.45, 0.85, 9.77], [-2.91, 3.34, 9.7], [-1.45, 4.18, 11.01], [-2.91, 1.69, 11.05], [-2.9, 5.03, 12.34], [-1.45, 2.52, 12.35], [-1.45, 0.84, 13.69], [-2.91, 3.36, 13.69], [-1.45, 4.19, 14.98], [-2.91, 1.68, 14.98], [-1.45, 0.84, 16.27], [-2.91, 3.36, 16.27], [-2.91, 0.0, 17.61], [-1.45, 2.52, 17.61], [-1.45, 4.19, 18.94], [-2.91, 1.68, 18.94], [-1.45, 0.84, 20.23], [-2.91, 3.36, 20.23], [-1.45, 4.19, 21.53], [-2.91, 1.68, 21.53], [-2.91, 0.0, 22.86], [-1.45, 2.52, 22.86], [-1.45, 0.84, 24.19], [-2.91, 3.36, 24.19], [-1.45, 4.19, 25.49], [-2.91, 1.68, 25.49], [-1.45, 0.84, 26.78], [-2.91, 3.36, 26.78], [-2.91, 0.0, 28.12], [-1.45, 2.51, 28.12], [-1.45, 4.2, 29.44], [-2.91, 1.66, 29.46], [-1.44, 0.83, 30.76], [-2.91, 3.36, 30.71], [-1.43, 4.15, 31.98], [-2.91, 1.76, 32.06], [-1.36, 2.53, 33.3], [-5.81, 0.04, 7.29], [-4.36, 4.21, 8.46], [-5.81, 1.66, 8.53], [-4.36, 0.85, 9.77], [-5.81, 3.34, 9.7], [-4.36, 4.18, 11.01], [-5.81, 1.69, 11.05], [-5.81, 5.03, 12.34], [-4.36, 2.52, 12.35], [-4.36, 0.84, 13.69], [0.0, 3.36, 13.69], [-4.36, 4.19, 14.98], [-5.81, 1.68, 14.98], [-4.36, 0.84, 16.27], [0.0, 3.36, 16.27], [0.0, 0.0, 17.61], [-4.36, 2.52, 17.61], [-4.36, 4.19, 18.94], [-5.81, 1.68, 18.94], [-4.36, 0.84, 20.23], [0.0, 3.36, 20.23], [-4.36, 4.19, 21.53], [-5.81, 1.68, 21.53], [0.0, 0.0, 22.86], [-4.36, 2.52, 22.86], [-4.36, 0.84, 24.19], [0.0, 3.36, 24.19], [-4.36, 4.19, 25.49], [-5.81, 1.68, 25.49], [-4.36, 0.84, 26.78], [0.0, 3.36, 26.78], [-0.0, 0.0, 28.12], [-4.36, 2.51, 28.12], [-4.36, 4.2, 29.44], [-0.0, 1.67, 29.46], [-4.37, 0.83, 30.76], [-0.0, 3.36, 30.72], [-4.38, 4.15, 31.98], [-0.0, 1.7, 32.03], [-4.46, 2.53, 33.3], [-5.81, 1.77, 56.76], [-1.46, 0.93, 55.39], [-4.35, 0.93, 55.4], [-5.81, 3.46, 55.41], [-2.9, 3.42, 55.33], [-5.81, 0.08, 54.11], [-4.35, 2.62, 54.07], [-1.46, 2.62, 54.07], [-2.91, 0.06, 54.11], [-5.81, 3.45, 52.8], [-2.9, 3.47, 52.78], [-1.44, 0.91, 52.76], [-4.37, 0.91, 52.76], [-2.91, 1.85, 51.17], [-0.0, 4.95, 51.09], [-1.48, 0.85, 49.49], [-4.34, 0.86, 49.49], [-0.0, 3.36, 49.46], [-2.92, 3.35, 49.43], [-0.01, 1.69, 48.2], [-4.37, 4.19, 48.15], [-1.46, 4.19, 48.16], [-2.92, 1.69, 48.11], [-0.02, 3.35, 46.89], [-2.91, 3.36, 46.85], [-1.43, 0.85, 46.82], [-4.39, 0.85, 46.82], [-2.91, 4.95, 45.22], [-0.0, 1.85, 45.14], [-1.47, 0.92, 43.54], [-4.33, 0.92, 43.55], [-0.0, 3.44, 43.52], [-2.89, 3.46, 43.48], [-5.8, 0.08, 42.25], [-4.35, 2.61, 42.21], [-1.45, 2.61, 42.21], [-2.9, 0.08, 42.17], [-5.8, 3.46, 40.94], [-2.91, 3.44, 40.9], [-1.42, 0.92, 40.87], [-4.38, 0.92, 40.87], [-2.91, 1.85, 39.28], [-0.0, 4.95, 39.19], [-1.47, 0.85, 37.59], [-4.35, 0.85, 37.59], [-0.0, 3.38, 37.53], [-2.91, 3.36, 37.51], [-0.0, 1.7, 36.28], [-4.37, 4.2, 36.23], [-1.45, 4.2, 36.23], [-2.91, 1.69, 36.25], [-0.0, 3.3, 34.89], [-2.91, 3.3, 34.88], [-1.44, 0.91, 34.96], [-4.37, 0.91, 34.96], [-2.91, 0.01, 33.4]], "largest_force_eV_per_A": 0.048}, "notes_on_the_results": {"warnings": ["Alone, the slab of MgMoN₂ has states deep in its gap, as a face that isn't fully reconstructed does. Its bare levels, the dipole and the work may therefore be far from a real surface's, and so may the line-up where the crystals hardly bond.", "The slab of CaNb₂O₄ carries a field, by which its levels are put 1.08 eV lower at the interface than in its middle. The values are less sure for that.", "Alone, the slab of CaNb₂O₄ has states deep in its gap, as a face that isn't fully reconstructed does. Its bare levels, the dipole and the work may therefore be far from a real surface's, and so may the line-up where the crystals hardly bond.", "In r²SCAN's narrower gaps the two crystals' bands overlap, so charge that passes between them may make the offsets too small."]}, "run_times": ["structure search with the learned potential PET-MAD and D3 (136 atoms): 328 s on 16 vCPUs (AMD EPYC).", "r²SCAN+rVV10 potentials and edges of a bulk crystal in our DFT code, 2 runs (8 to 28 atoms): 4 to 12 s each on 16 vCPUs (AMD EPYC, Intel Xeon).", "HSE06 band edges of a bulk crystal in our DFT code (8 atoms): 5 s on 16 vCPUs (AMD EPYC).", "HSE06 band edges of a bulk crystal in our DFT code (28 atoms): 9 s on 60 vCPUs (AMD EPYC).", "r²SCAN+rVV10 relaxation of a slab in our DFT code, 5 runs (56 to 136 atoms): 462 to 4,951 s each on 16 vCPUs (Intel Xeon).", "r²SCAN+rVV10 single point of a slab in our DFT code, 4 runs (56 to 136 atoms): 183 to 1,669 s each on 16 vCPUs (Intel Xeon).", "r²SCAN+rVV10 relaxation of a slab in our DFT code (80 atoms): 171 s on 16 vCPUs (Intel Xeon).", "r²SCAN+rVV10 single point of a slab in our DFT code (80 atoms): 127 s on 16 vCPUs (Intel Xeon)."]}